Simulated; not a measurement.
{"property": "how strain changes a point defect's energies", "host": "wurtzite ZnO", "formula": "ZnO", "defect": "Ag on a site of Zn paired with an interstitial H", "symbol": "Ag_Zn–H_i", "method": "Plane-wave PAW DFT, in a supercell of 300 sites with one k-point at Γ, Gaussian smearing of 0.01 eV and no symmetry, at 0 K and without vibrations, dispersion or spin–orbit coupling. Each charge starts from its own lowest site, structure and spin, which a search of many sites, rebonded shapes and random moves had found in r²SCAN and HSE06, without strain and with an older build. HSE06 relaxed the atoms to 0.005 eV/Å without strain, and to 0.01 at each strain of the series. DD-r²SCAN and r²SCAN each moved the atoms again, without strain. Each method has its own lattice and elastic constants, and its cutoff's middle is 510 eV in HSE06, 570 eV in DD-r²SCAN and 570 eV in r²SCAN. DD-r²SCAN is a dielectric-dependent global hybrid on r²SCAN, whose 23.1% of exact exchange is the inverse of r²SCAN's optical permittivity. Each relaxed cell was searched for lower electronic states, with an open shell's net spin held. A strained one starts from the unstrained structure and magnetic order, so another form may come lower under strain. Dipoles come from the stress less the perfect supercell's, averaged over the defect's own symmetry. Charged formation energies have Kumagai and Oba's correction, with r²SCAN's static permittivity and its slope in the strain. Their dipoles take the band edge's own slope, in place of the program's estimated offset.", "known_error": "Against measurements, and as a share of their mean size, HSE06 missed the volumes of 12 dopants in Si, Ge, GaAs and diamond by 20% on average, the pressure shifts of 16 levels in Si, Ge, GaAs and InP by 19%, and the traceless dipoles of 6 defects in Si and diamond by 26%, with every clear sign right. Most of those levels' shifts are largely the band's own. No other host was checked, and so no oxide or nitride.", "definitions": "Strain and stress are positive in tension. The conventional cell's a lies along x and its b in the plane of x and y, and tensors are listed as xx, yy, zz, yz, xz and xy. The elastic dipole is minus the formation energy's slope in the strain, with the atoms' chemical potentials fixed. The relaxation volume is that energy's slope in the pressure, where 1 Å³ is 6.24 meV/GPa. It's the crystal's change of volume at a fixed number of sites. An atom's listed neighbours are only its nearest, and may leave out bonds that are over about a tenth longer. A charged defect's values depend on where its electrons go, and have the Fermi level tied to the valence band's top unless they name the conduction band. Where a strain splits either edge, dipoles and slopes take its mean, while the series takes the highest valence state and the lowest conduction one. Under biaxial strain the crystal is a film on the named plane with a free face, and under uniaxial stress a bar along the named direction with free sides, both by linear elasticity. Slopes are for the printed orientation under each equivalent plane or direction. The series takes at each sign the one that lowers the energy most, as if the defect could turn. Each charge is oriented and turned by itself, so the difference of two charges' printed slopes needn't be a level's. The values hold only for the printed form and its copies under the host's symmetry. Any form on an unlike site or along an unlike bond (basal instead of along c, or the reverse) wasn't strained, though it can lie close in energy and have slopes of the other sign.", "notes": [], "host_crystal": {"space_group": "P6_3mc", "a_b_c_Å": {"HSE06": [3.249, 3.249, 5.221], "DD-r²SCAN": [3.226, 3.226, 5.176], "r²SCAN": [3.236, 3.236, 5.211]}, "volume_per_atom_Å3": {"HSE06": 11.94, "DD-r²SCAN": 11.66, "r²SCAN": 11.81}, "bulk_modulus_GPa": {"HSE06": 145, "DD-r²SCAN": 158, "r²SCAN": 150}, "elastic_constants_in_HSE06_GPa": {"C11": 213, "C12": 121, "C13": 105, "C33": 219, "C44": 43, "C66": 46}, "band_gap_eV": {"HSE06": 2.52, "DD-r²SCAN": 3.41, "r²SCAN": 1.26}, "gap_under_pressure_meV_per_GPa": {"HSE06": 16.1, "DD-r²SCAN": 15.4, "r²SCAN": 10.3}, "dipole_to_add_per_unit_charge_for_the_conduction_band_in_HSE06_eV": [1.6, 1.6, 3.6, 0.0, 0.0, 0.0]}, "states": [{"charge": 1, "net_spin_μB": 1, "structure_in_HSE06": {"point_group_within_0.04_Å": "m", "in_words": "One Ag has 3 O at 2.02 to 2.17 Å, 1 H at 2.05 Å and 2 Zn at 2.80 to 2.81 Å, and lies 0.76 Å from a site of Zn, which in the perfect crystal has 4 neighbours at a mean 1.98 Å. One H lies between the sites, with 1 O at 0.96 Å. The host's other largest moves are O by 0.33 Å and O by 0.33 Å. The largest moments, in μB, are 0.38 on Ag, 0.24 on O, 0.14 on O and 0.14 on O.", "nearest_atoms_Å": ["Ag 0.00 1.02 0.07", "H 0.00 -1.02 -0.06", "O 0.00 -1.88 -0.50", "O 1.93 1.33 -0.47", "O -1.93 1.33 -0.47", "O 0.00 0.31 2.12", "Zn 1.73 3.23 0.20", "Zn -1.73 3.23 0.20"]}, "Bader_charges_and_volumes_in_HSE06": "Ag +0.83 e and 16.6 Å³; H +0.54 e and 2.0 Å³; the perfect host's O -1.31 e and 13.4 Å³; the perfect host's Zn +1.31 e and 10.4 Å³", "elastic_dipole_eV": {"HSE06": [15.9, 13.6, 7.0, 0.5, 0.0, 0.0], "DD-r²SCAN": [16.6, 13.9, 6.9, 0.1, 0.0, 0.0], "r²SCAN": [15.5, 13.4, 8.5, 0.4, 0.0, 0.0]}, "relaxation_volume_Å3": {"HSE06": 13.3, "DD-r²SCAN": 12.4, "r²SCAN": 13.2}, "relaxation_volume_with_the_Fermi_level_at_the_conduction_band_Å3": {"HSE06": 15.8, "DD-r²SCAN": 14.9, "r²SCAN": 14.9}, "slopes_of_the_formation_energy": {"meV_per_%_of_biaxial_strain": {"(0 0 1)": {"HSE06": -228, "DD-r²SCAN": -234, "r²SCAN": -203}}, "meV_per_%_of_strain_under_uniaxial_stress": {"[1 0 0]": {"HSE06": -81, "DD-r²SCAN": -84, "r²SCAN": -69}, "[1 1 0], [0 1 0]": {"HSE06": -56, "DD-r²SCAN": -54, "r²SCAN": -46}}}}, {"charge": 0, "net_spin_μB": 0, "structure_in_HSE06": {"point_group_within_0.1_Å": "m", "in_words": "One Ag has 1 H at 1.98 Å, 3 O at 2.19 Å and 4 Zn at 2.83 to 2.94 Å, and lies 0.70 Å from a site of Zn, which in the perfect crystal has 4 neighbours at a mean 1.98 Å. One H lies between the sites, with 1 O at 0.97 Å. The host's other largest moves are O by 0.41 Å, O by 0.31 Å and O by 0.31 Å.", "nearest_atoms_Å": ["Ag 0.00 0.92 0.38", "H 0.00 -0.92 -0.38", "O 0.00 -1.84 -0.66", "O 1.88 1.36 -0.66", "O -1.88 1.36 -0.66", "O 0.00 0.27 2.47", "Zn 1.68 3.17 0.07", "Zn -1.68 3.17 0.07", "Zn 1.68 1.24 2.77", "Zn -1.68 1.24 2.77"]}, "Bader_charges_and_volumes_in_HSE06": "Ag +0.53 e and 18.3 Å³; H +0.54 e and 2.0 Å³", "elastic_dipole_eV": {"HSE06": [11.5, 11.7, 11.7, 0.2, 0.0, 0.0], "DD-r²SCAN": [12.1, 12.2, 12.3, 0.2, 0.0, 0.0], "r²SCAN": [11.3, 11.5, 11.7, 0.2, 0.0, 0.0]}, "relaxation_volume_Å3": {"HSE06": 12.9, "DD-r²SCAN": 12.4, "r²SCAN": 12.3}, "slopes_of_the_formation_energy": {"meV_per_%_of_biaxial_strain": {"(0 0 1)": {"HSE06": -121, "DD-r²SCAN": -117, "r²SCAN": -108}}, "meV_per_%_of_strain_under_uniaxial_stress": {"[1 0 0]": {"HSE06": -33, "DD-r²SCAN": -32, "r²SCAN": -27}, "[1 1 0], [0 1 0]": {"HSE06": -35, "DD-r²SCAN": -32, "r²SCAN": -29}}}}], "levels": [{"transition": "(+1/0)", "notes": ["In r²SCAN it lies outside the gap."], "above_the_valence_band_eV": {"HSE06": 0.59, "DD-r²SCAN": 0.96, "r²SCAN": -0.03}, "growth_of_its_distance_from_the_valence_band_meV_per_GPa": {"HSE06": -2, "DD-r²SCAN": 0, "r²SCAN": -6}, "growth_of_its_distance_from_the_conduction_band_meV_per_GPa": {"HSE06": 19, "DD-r²SCAN": 16, "r²SCAN": 16}}], "agreement_of_the_methods": "Each of the defect's volumes and slopes has 3 methods. Of the 11 that aren't close to zero, they agree on every sign, and their range is a median 15% of the largest size. They agree on the order of the charges' volumes.", "series_in_HSE06": {"hydrostatic_pressure": {"volume_change_%": [-1.5, 0.0, 1.5], "pressure_GPa": [2.25, 0.0, -2.1], "band_gap_eV": [2.559, 2.524, 2.489], "charge_+1": {"change_in_formation_energy_meV": [180, 0, -179], "the_same_at_the_conduction_band_meV": [215, 0, -214], "mean_distance_from_Ag_to_its_3_nearest_O_Å": [2.067, 2.073, 2.08], "mean_distance_from_H_to_its_1_nearest_O_Å": [0.963, 0.963, 0.963]}, "charge_0": {"change_in_formation_energy_meV": [176, 0, -173], "mean_distance_from_Ag_to_its_1_nearest_H_Å": [1.961, 1.981, 1.997], "mean_distance_from_H_to_its_1_nearest_O_Å": [0.971, 0.97, 0.97]}, "(+1/0)_above_the_valence_band_eV": [0.59, 0.593, 0.599]}, "biaxial_strain_on_(0 0 1)": {"strain_%": [-2.0, -1.0, 0.0, 1.0, 2.0], "stress_GPa": [-4.88, -2.39, 0.0, 2.27, 4.43], "volume_change_per_unit_strain": 1.04, "band_gap_eV": [2.508, 2.519, 2.524, 2.523, 2.516], "rise_of_the_valence_top_beyond_its_mean_slope_meV": [2, 1, 0, 1, 3], "charge_+1": {"change_in_formation_energy_meV": [451, 228, 0, -228, -456], "the_same_at_the_conduction_band_meV": [435, 223, 0, -230, -464], "mean_distance_from_Ag_to_its_3_nearest_O_Å": [2.064, 2.069, 2.073, 2.078, 2.084], "mean_distance_from_H_to_its_1_nearest_O_Å": [0.962, 0.963, 0.963, 0.963, 0.964]}, "charge_0": {"change_in_formation_energy_meV": [200, 111, 0, -130, -275], "mean_distance_from_Ag_to_its_1_nearest_H_Å": [1.968, 1.969, 1.981, 1.999, 2.03], "mean_distance_from_H_to_its_1_nearest_O_Å": [0.97, 0.97, 0.97, 0.97, 0.97]}, "(+1/0)_above_the_valence_band_eV": [0.342, 0.476, 0.593, 0.692, 0.774]}, "uniaxial_stress_along_[1 0 0]_unless_another_is_named": {"strain_%": [-1.0, 0.0, 1.0], "stress_GPa": [-1.33, 0.0, 1.3], "volume_change_per_unit_strain": 0.29, "band_gap_eV": [2.506, 2.524, 2.507], "rise_of_the_valence_top_beyond_its_mean_slope_meV": [17, 0, 16], "charge_+1": {"direction": ["[1 1 0]", null, "[1 0 0]"], "change_in_formation_energy_meV": [71, 0, -65], "the_same_at_the_conduction_band_meV": [53, 0, -82], "mean_distance_from_Ag_to_its_3_nearest_O_Å": [2.073, 2.073, 2.076], "mean_distance_from_H_to_its_1_nearest_O_Å": [0.963, 0.963, 0.963]}, "charge_0": {"direction": ["[1 0 0]", null, "[1 1 0]"], "change_in_formation_energy_meV": [31, 0, -38], "mean_distance_from_Ag_to_its_1_nearest_H_Å": [1.981, 1.981, 1.988], "mean_distance_from_H_to_its_1_nearest_O_Å": [0.97, 0.97, 0.97]}, "(+1/0)_above_the_valence_band_eV": [0.552, 0.593, 0.621]}}, "run_times": ["HSE06 relaxation and search for lower states of the perfect supercell, in the DFT code (300 atoms): 42 s on one H200.", "HSE06 relaxation and search for lower states, in the DFT code, 2 runs (301 atoms): 53 to 57 s each on one H100.", "HSE06 relaxations and searches for lower states under strain of the perfect supercell, in the DFT code, 4 runs (300 atoms): 83 to 149 s each on one H200.", "HSE06 relaxations and searches for lower states under strain, in the DFT code, 2 runs (301 atoms): 366 to 417 s each on one H100.", "DD-r²SCAN relaxation and search for lower states of the perfect supercell, in the DFT code (300 atoms): 66 s on one H200.", "DD-r²SCAN relaxation and search for lower states, in the DFT code, 2 runs (301 atoms): 77 to 94 s each on one H100.", "r²SCAN relaxation and search for lower states of the perfect supercell, in the DFT code (300 atoms): 86 s on 32 vCPUs (AMD EPYC).", "r²SCAN relaxation and search for lower states, in the DFT code, 2 runs (301 atoms): 233 to 339 s each on 32 vCPUs (AMD EPYC 9755)."]}